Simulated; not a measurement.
{"material": "Pm-3n Nb₃Sn(100) on Fm-3m KF(100)", "family": "metals on semiconductors and insulators", "design": {"substrate": "KF", "film": "Nb3Sn", "fit": 1}, "method": "One abrupt interface between two stoichiometric slabs in vacuum, at 0 K, with the film strained to the substrate. Indices are on the axes of each space group's standard setting. Each crystal was relaxed beforehand in r²SCAN+rVV10 in VASP. The learned potential PET-MAD ranked its faces and endings, and with D3 chose the arrangement, and but for magnetic metals and some other magnets set the film's thinning and inner displacements and each slab's far face, which DFT holds as they are. r²SCAN+rVV10 in our DFT code (PAW, 480 eV, dipole correction) relaxed up to 6 Å on each side of the interface, and the same atoms of each slab alone, for up to three pairs of endings. The values are those of the pair with the highest work of separation less the cost of its two cuts, which is the potential's less what the bare slabs gain in DFT. Band edges are those of the unstrained bulk crystals in HSE06, plus any spin–orbit shift from r²SCAN in VASP, lined up by the atoms' potentials in each slab's middle, and followed to the interface along any field there.", "check_against_measurements": {"summary": "The barriers were compared with published measurements on 249 pairs, whatever face was measured and with a pair's two barriers related by its measured gap, and were 0.45 eV off for electrons and 0.53 for holes (root mean square), with the largest misses on wide gaps. Their differences between two substrates under one metal beat predicting none, though for electrons only narrowly without the gaps of over 5 eV, but those between two metals on one substrate didn't: they were 0.44 eV off against 0.38, though 70% of those measured at 0.2 eV or more had the right sign. The works were compared with those of 62 pairs, mostly from liquid drops on ceramics or glass and then raised by 28% (the median by which the solid metals' calculated surface energies exceed their liquids' measured surface tensions), and were 0.76 J/m² too high on average, most of all on nitrides, SiC and diamond, and their differences were worse than predicting none (1.04 against 0.54 J/m²). The dipole is unchecked. Where two metals' barriers were calculated to differ by 0.65 eV or more, the measured difference was typically a third of that, so a ranking of metals is the calculation's, and may not hold in real contacts. The 25 electron barriers that were calculated at 0.6 eV or less, with 1.5 eV or more for holes, were 0.5 eV too low on average. About a fifth of the library was added after this comparison: most of its magnets, ordered alloys and semimetals, every crystal of over 24 atoms, and those with Pr, Nd or a noble gas. Eleven electron barriers with those metals, seven of them Cr's, were then 0.77 eV off, or 0.43 without Cr on BN, which was 2.2 eV too low. Three more were stopped unfinished.", "properties": {"electron barrier": {"bar": "missed, with an error in a change of substrate of 0.63 eV, against a bar of 0.40 and 1.31 for predicting no change", "least_change_taken_as_resolved": "0.65 eV"}, "hole barrier": {"bar": "missed, with an error in a change of substrate of 0.80 eV, against a bar of 0.40 and 1.71 for predicting no change", "least_change_taken_as_resolved": "0.8 eV"}}, "failed": {"a barrier's change between two metals on one substrate": "an error of 0.44 eV, against a bar of 0.40 and 0.38 for predicting no change", "work of separation": "an error in a change of 1.04 J/m², against a bar of 0.45 and 0.54 for predicting no change"}}, "known_limit": "Against measurements of liquid metals on crystals with a gap, this method's works of separation did worse than predicting no change. They are those of ideal, clean faces, and can be many times the measured ones, above all on diamond, SiC and nitrides. Our DFT code often warns that a k-mesh, which is shifted off Γ, lacks the crystal's symmetry. For 107 bulk crystals with that warning, the HSE06 gaps were within 0.1 eV of VASP's. Its effect on the slabs is untested.", "warnings": ["Nothing tests how far the two crystals would react in time, or whether this interface could be grown. Other faces, endings or oxygen contents can give very different values."], "substrate": {"formula": "KF", "space_group": "Fm-3m", "lattice_lengths_A": [5.277, 5.277, 5.277], "face": "(100)", "cells_in_the_ending": 1, "outer_planes_before_relaxing": "KF, KF at 2.6 Å", "on_the_relaxed_bare_face": "each element's outermost atom lies at a depth of 0.0 Å for K and 0.0 Å for F", "hse06_gap_eV": 8.4, "r2scan_rvv10_gap_without_spin_orbit_coupling_eV": 6.93, "spin_orbit_coupling_included": false, "bare_ionisation_energy_eV": 7.66, "bare_electron_affinity_eV": -0.74}, "film": {"formula": "Nb3Sn", "space_group": "Pm-3n", "lattice_lengths_A": [5.291, 5.291, 5.291], "face": "(100)", "cells_in_the_ending": 1, "outer_planes_before_relaxing": "Nb, Nb₂Sn at 1.3 Å, Nb at 2.6 Å", "on_the_relaxed_bare_face": "each element's outermost atom lies at a depth of 0.0 Å for Nb and 1.1 Å for Sn", "note": "The lattice lengths are the unstrained crystal's, and the bare levels the strained film's.", "bare_work_function_eV": 3.7}, "fit": "1 cell of Nb₃Sn(100) on 2 of KF(100), with [001] along [001], in 27.8 Å² and 48 atoms; the film is strained by −0.3% and −0.3% in the plane and +0.3% along its normal", "values": {"electron_barrier_eV": 1.94, "hole_barrier_eV": 6.46, "work_of_separation_J_per_m2": 0.79, "shortest_distance_across_A": 2.17, "interface_dipole_eV": 2.49}, "standard_errors": {}, "definitions": {"electron_barrier_eV": "The substrate's conduction edge less the Fermi level.", "hole_barrier_eV": "The Fermi level less the substrate's valence edge.", "work_of_separation_J_per_m2": "The energy to part the interface into two relaxed slabs, with the film still strained.", "shortest_distance_across_A": "The shortest distance between an atom of the substrate and one of the film.", "interface_dipole_eV": "How far joining raises the film's levels against the substrate's, from where a common vacuum level puts them."}, "search": ["the learned potential PET-MAD, with D3's dispersion, relaxed 32 placings of 2 pairs of endings, and has a work of separation of 0.95 J/m² for this one", "KF ends, before relaxing and in one cell of its face, in KF, KF at 2.6 Å", "Nb₃Sn ends, before relaxing and in one cell of its face, in Nb, Nb₂Sn at 1.3 Å, Nb at 2.6 Å"], "other_endings": ["in the same DFT with Nb₃Sn ending in Nb₂Sn, Nb at 1.3 Å, Nb₂Sn at 2.6 Å, which ranks 0.09 J/m² behind: electron barrier 1.83 eV, hole barrier 6.57 eV, dipole +3.05 eV and work of separation 0.70 J/m², with a bare work function of 4.14 eV for Nb₃Sn and Nb–F nearest across (its joined cell's furthest atom, of F, moved 0.92 Å)"], "bonding": "shortest distance across 2.17 Å (Nb–F, the film's atom first); contacts within 1.17 times their covalent radii and 0.7 Å of both atoms' shortest: Nb–F 3.6 per nm² at 2.17 Å, Sn–K 3.6 per nm² at 3.69 Å, Nb–K 7.2 per nm² at 4.06 Å", "structure": {"cell_A": [[3.731, 3.731, 0.0], [-3.731, 3.731, 0.0], [0.0, 0.0, 44.8]], "symbols": "K F K F K F K F K F K F K F K F K F K F K F K F K F K F Nb Nb Sn Nb Nb Nb Sn Nb Nb Nb Sn Nb Nb Nb Sn Nb Nb Nb Sn Nb", "substrate_atoms": 28, "positions_from_the_learned_potential_A": [[0.0, 7.46, 7.2], [-1.87, 5.6, 7.22], [-1.86, 5.6, 9.84], [0.0, 0.01, 9.83], [0.0, 0.0, 12.49], [1.87, 1.87, 12.49], [1.87, 1.87, 15.13], [0.0, 0.0, 15.13], [0.0, 0.0, 17.76], [1.87, 1.87, 17.76], [-1.85, 5.59, 20.34], [-3.73, 3.73, 20.48], [-3.71, 3.75, 23.11], [-1.84, 5.61, 23.61], [0.0, 3.73, 7.2], [1.87, 5.6, 7.22], [-1.86, 1.87, 9.84], [0.0, 3.74, 9.83], [0.0, 3.73, 12.49], [1.87, 5.6, 12.49], [-1.87, 1.87, 15.13], [0.0, 3.73, 15.13], [0.0, 3.73, 17.76], [-1.87, 1.87, 17.76], [-1.85, 1.86, 20.36], [0.0, 3.73, 20.52], [0.02, 3.74, 23.15], [-1.86, 1.88, 22.91], [-2.82, 2.86, 37.3], [-0.85, 0.89, 37.3], [0.03, 3.75, 37.6], [-1.83, 5.61, 36.27], [-0.9, 2.81, 34.9], [0.97, 4.68, 34.9], [-3.69, 3.75, 34.76], [-1.83, 5.61, 33.54], [-2.76, 2.82, 32.21], [-0.89, 0.95, 32.21], [0.04, 3.75, 32.21], [-1.83, 5.61, 30.88], [-0.89, 2.81, 29.55], [0.97, 4.68, 29.54], [-3.69, 3.74, 29.6], [-1.83, 5.61, 28.21], [-2.83, 2.88, 26.94], [-0.83, 0.88, 26.94], [0.04, 3.75, 26.84], [-1.83, 5.61, 25.72]], "relaxed_positions_A": [[0.0, 7.46, 7.2], [-1.87, 5.6, 7.22], [-1.86, 5.6, 9.84], [0.0, 0.01, 9.83], [0.0, 0.0, 12.49], [1.87, 1.87, 12.49], [1.87, 1.87, 15.13], [0.0, 0.0, 15.13], [0.0, 0.0, 17.76], [1.87, 1.87, 17.76], [-1.86, 5.6, 20.43], [-3.72, 3.73, 20.42], [-3.72, 3.74, 23.16], [-1.85, 5.6, 23.56], [0.0, 3.73, 7.2], [1.87, 5.6, 7.22], [-1.86, 1.87, 9.84], [0.0, 3.74, 9.83], [0.0, 3.73, 12.49], [1.87, 5.6, 12.49], [-1.87, 1.87, 15.13], [0.0, 3.73, 15.13], [0.0, 3.73, 17.76], [-1.87, 1.87, 17.76], [-1.86, 1.87, 20.35], [0.01, 3.73, 20.43], [0.01, 3.74, 23.16], [-1.85, 1.87, 22.8], [-2.83, 2.86, 37.33], [-0.86, 0.89, 37.32], [0.03, 3.74, 37.63], [-1.84, 5.61, 36.3], [-0.9, 2.81, 34.92], [0.97, 4.68, 34.93], [-3.7, 3.75, 34.78], [-1.83, 5.61, 33.57], [-2.77, 2.82, 32.23], [-0.9, 0.95, 32.23], [0.03, 3.75, 32.23], [-1.83, 5.61, 30.92], [-0.9, 2.81, 29.56], [0.96, 4.68, 29.56], [-3.7, 3.75, 29.63], [-1.83, 5.61, 28.25], [-2.8, 2.85, 27.02], [-0.86, 0.91, 27.02], [0.03, 3.75, 26.85], [-1.84, 5.6, 25.73]], "largest_force_eV_per_A": 0.021}, "run_times": ["structure search with the learned potential PET-MAD and D3 (48 atoms): 97 s on 16 vCPUs (AMD EPYC).", "r²SCAN+rVV10 potentials and edges of a bulk crystal in our DFT code (2 atoms): 5 s on 16 vCPUs (AMD EPYC).", "HSE06 band edges of a bulk crystal in our DFT code (2 atoms): 5 s on 16 vCPUs (AMD EPYC).", "r²SCAN+rVV10 relaxation of a slab in our DFT code, 2 runs (48 atoms): 305 to 378 s each on 16 vCPUs (AMD EPYC, Intel Xeon).", "r²SCAN+rVV10 single point of a slab in our DFT code, 5 runs (20 to 48 atoms): 18 to 79 s each on 16 vCPUs (AMD EPYC, Intel Xeon).", "r²SCAN+rVV10 relaxation of a slab in our DFT code, 3 runs (20 to 28 atoms): 26 to 36 s each on 16 vCPUs (AMD EPYC)."]}